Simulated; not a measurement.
{"property": "local vibrational modes of a defect", "host": "4H-SiC", "formula": "SiC", "defect": "Ga on a site of Si paired with an interstitial C", "symbol": "Ga_Si–C_i", "charge": "0", "space_group_of_the_host": "P6_3mc", "series": ["Local modes of an interstitial C paired with another defect, in 4H-SiC", "Local modes of Ga_Si–C_i in 4H-SiC, by charge", "Local modes of Ga_Si–C_i(0) across hosts"], "method": "Every value is calculated by DFT, and not measured, in the plane-wave PAW program VASP 6.6.1, and is in the meta-GGA r²SCAN unless it's under another method's name. The cell has 96 sites, on the lattice of r²SCAN in our DFT code, with one mean-value k-point, a cutoff of 500 eV and the PAW files C_GW_new, Ga_d_GW and Si. Each run began with a rough one in PBEsol. The form and spin that it starts from were the lowest at this charge in HSE06, in a search of many sites, shapes and spins in our DFT code, on an earlier build, in which this charge is stable for some Fermi levels. That leaves out states whose carrier spreads into the host's bands. Such a search misses a lower form in about 4% of cases. r²SCAN relaxed that start, and moved the light atom (C#1) by ±0.02 Å along three axes. The other force constants began as the perfect supercell's in r²SCAN, with guessed springs for new bonds. Those that a local mode needs were then calculated, by further moves along it, until at least 95% of it lay along calculated moves. That analysis is by our own code. To compare methods, the screened hybrid HSE06 and the GGAs PBEsol and RPBE were each set to relax the defect in that cell, and to move it there along the highest of those modes, up to three (only the highest of a degenerate set), allowing for a small change in their shape. All keep that one lattice. Each method's own would change its values. There is no dispersion term, spin–orbit coupling, temperature or zero-point expansion of the lattice.", "lab_check": "For modes of heavier atoms, r²SCAN passed a check against 45 measured lines in semiconductors, with none in an oxide. It found no mode for one. Its harmonic values of the rest were 2.0% off on average and 9% at worst, and its changes between defects in one host were 8% off, with the right sign in 269 of the 270 that were over 3%. HSE06 was about 2% off, and PBEsol and RPBE 3 to 4% too low. Over both H and heavier atoms, 45 isotope shifts were 4.6% off. Most of the measured lines were read in abstracts, reviews and tables, and no mode in a gap of the host's bands was among them.", "known_error": "In 95 defects in oxides, nitrides and other crystals with wide gaps, a cell of about twice this size changed local modes by 0.5% on average and 2.6% at most, but for one that relaxed otherwise. A 2×2×2 k-mesh changed those of about 120 defects by 0.2% on average and 3% at most. Harder PAW files at 950 eV changed 115 defects' modes by 0.5% on average and 7% at most. Moving every atom changed three defects' by at most 0.2%. A mode near a band's edge can count as local in one cell and not in another, and one can be missed if it's weakly localised, above all in a gap, or if it lies mostly on a displaced neighbour. Under 1,000 cm⁻¹ HSE06's values, which come from its forces, are now and then rough. ", "definitions": "A local mode here lies outside the perfect crystal's phonon bands (over 1% above their top, or in a gap and 2.5% clear of them), and has at least 30% of its kinetic energy on the light atoms and their neighbours. The defect's other atoms may have modes of their own, which are given apart, and only where they were calculated and lie over 2% above the bands. The point group is that of the atoms within about 3 Å of the defect, to 0.05 Å. Modes that it makes degenerate are given as one, at their mean, since the cell's shape and its k-points can split them, and can lower the point group too. Wavenumbers are harmonic unless they're called anharmonic, and are for each element's commonest isotope. Whether a mode shows in infrared absorption or Raman scattering isn't calculated. A light atom's force constants and own wavenumbers are with every other atom held, along its three principal axes, and aren't lines of a spectrum. Its quartiles are those of the wavenumbers among which its kinetic energy along that axis is shared once all atoms move. Inside the host's bands these are rough, since they rest mostly on the perfect crystal's force constants, and are no sharp lines. A small v is a vacancy.", "structure_in_r²SCAN": {"shape": "One Ga lies on a 4-fold site of Si, with 5 C at 1.96 to 2.18 Å. One C lies 0.67 Å from a 4-fold site of C, with 1 C at 1.29 Å, 2 Si at 1.79 to 1.97 Å and 1 Ga at 2.18 Å. Those two atoms are 2.18 Å apart. Of the host's other atoms, these have drawn apart: Si–C from 1.88 to 2.81 Å.", "point_group": "Cs", "atoms_Å": {"C#1": "0.000 0.000 0.000", "C#2": "-1.285 0.005 -0.007", "Si#3": "1.188 -1.019 0.861", "Si#4": "-0.645 -0.011 -1.865", "Ga#5": "-0.643 1.901 0.858"}, "largest_force_left_eV/Å": 0.008}, "electrons_in_r²SCAN": {"net_spin_μB": 1, "moments_in_the_atoms'_spheres_μB": {"C#1": 0.18, "C#2": 0.17}, "least_gap_within_one_spin_at_the_k_point_eV": 1.61, "energies_of_other_net_spins_above_it_unrelaxed_eV": {"3 μB": 2.55}}, "top_of_the_host's_phonon_bands_in_r²SCAN": "956 cm⁻¹, from the force constants of a perfect cell of 160 sites. Those lack the long-range field of the longest longitudinal optical waves, which may lie higher, or in a gap. Without that field a gap among the optical bands can also close, and a mode in it then isn't listed.", "local_modes": [{"r²SCAN_wavenumber_cm⁻¹": 1809, "degeneracy": 1, "lies": "89% above the host's phonon bands", "motion": "It mainly stretches C#2–C#1.", "shares_of_its_kinetic_energy": {"C#1": 0.5, "C#2": 0.49}, "moves_for_a_longest_of_1": {"C#1": "0.99 -0.09 0.07", "C#2": "-0.99 -0.08 0.06"}, "changes_of_bonds_with_those_moves": {"C#1–C#2": 1.98, "C#1–Si#3": -0.79, "C#1–Si#4": 0.42, "C#1–Ga#5": 0.35}, "direction_of_C#1's_move": "86° from the c axis", "isotopes_in_r²SCAN": [{"change": "¹³C in place of ¹²C at C#1", "wavenumber_cm⁻¹": 1774, "shift_cm⁻¹": -35.0}, {"change": "¹³C in place of ¹²C at C#2", "wavenumber_cm⁻¹": 1774, "shift_cm⁻¹": -34.6}], "by_method_cm⁻¹": {"r²SCAN": 1809, "HSE06": 1849, "PBEsol": 1749, "RPBE": 1754}, "methods'_range_as_%_of_their_mean": 5.6}], "light_atoms_in_r²SCAN": [{"atom": "C#1", "neighbours_Å": {"C#2": 1.285, "Si#3": 1.786, "Si#4": 1.973, "Ga#5": 2.182}, "principal_axes": [{"axis": "-0.99 0.13 -0.10", "force_constant_eV/Å²": 80.8, "own_wavenumber_cm⁻¹": 1353, "quartiles_cm⁻¹": [500, 920, 1810]}, {"axis": "0.16 0.68 -0.72", "force_constant_eV/Å²": 12.5, "own_wavenumber_cm⁻¹": 533, "quartiles_cm⁻¹": [250, 390, 740]}, {"axis": "0.03 0.72 0.69", "force_constant_eV/Å²": 8.14, "own_wavenumber_cm⁻¹": 429, "quartiles_cm⁻¹": [320, 370, 500]}]}], "bonds_by_method_Å": {"C#1–C#2": {"r²SCAN": 1.285, "HSE06": 1.281, "PBEsol": 1.296, "RPBE": 1.297}}, "host_crystal": {"primitive_cell_Å": ["3.0779 0.0000 0.0000", "-1.5390 2.6655 0.0000", "0.0000 0.0000 10.0772"], "supercell_matrices": {"96 sites": [[4, 2, 0], [-2, 2, 0], [1, 2, 1]]}}, "run_times": ["r²SCAN relaxation, force constants and local modes, in VASP, in the small cell (97 atoms): 2,013 s on 16 vCPUs (Intel Xeon).", "HSE06 relaxation and displacements, in VASP, in the small cell (97 atoms): 1,850 s on 32 vCPUs (Intel Xeon).", "PBEsol relaxation and displacements, in VASP, in the small cell (97 atoms): 356 s on 16 vCPUs (Intel Xeon).", "RPBE relaxation and displacements, in VASP, in the small cell (97 atoms): 378 s on 16 vCPUs (AMD EPYC).", "r²SCAN single point at another spin, in VASP, in the small cell (97 atoms): 145 s on 16 vCPUs (Intel Xeon)."]}